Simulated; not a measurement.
{"formula": "BaB5O7F3", "space_group": "Cmc2_1", "property": "a calculation that gave no result", "of": {"calculation": "a switching path"}, "method": {"name": "a switching path, for the crystal as relaxed in r²SCAN", "program": "The DFT code for the ground state"}, "notes": ["The remaining notes are on the crystal's structure and ground state.", "The gap in r²SCAN is typically 20 to 30% too narrow, by our tests."], "structure": {"cell": {"a": 10.194, "b": 9.026, "c": 8.27}, "sites": [["Ba", "4a", 0, 0.2527, 0], ["B", "4a", 0, 0.327, 0.3905], ["B", "8b", 0.1356, 0.1524, 0.5814], ["B", "8b", 0.2294, 0.2633, 0.3262], ["O", "4a", 0, 0.1995, 0.5112], ["O", "8b", 0.1129, 0.3245, 0.2845], ["O", "8b", 0.1579, 0.2224, 0.7368], ["O", "8b", 0.2388, 0.1867, 0.4683], ["F", "4a", 0, 0.4579, 0.4841], ["F", "8b", 0.1301, -0.0032, 0.6017]], "relaxed_in": "r²SCAN", "starting_structure": "a guess, made by putting other elements into another crystal's structure, and relaxing or resizing it with learned potentials"}, "ground_state": {"method": "r²SCAN", "program": "dft", "energy_above_hull_meV_per_atom": 2, "magnetic_order": "none"}, "notes_on_the_results": {"notes": ["The polarisation would be the change from a reference, a non-polar structure halfway to the reversed crystal, and each near one that DFT was given couldn't be relaxed, or changed too far as it relaxed. The search went on to far references, which take a large shear, or a shift of over 1.2 Å for some atom or 0.56 Å as a root mean square. Their paths' values are printed only for comparison, since a real crystal may well not switch by so long a route. A far one, in space group Cmcm, lies 329 meV per atom above the crystal. Its unrelaxed path's barrier is 578 meV per atom, and it carries 37.8 μC/cm². A far one, in space group P2_1/m, lies 209 meV per atom above the crystal. Its unrelaxed path's barrier is 839 meV per atom, and it carries 102 μC/cm². Of six far references that were found, DFT was given only the two that a learned potential, PET-OMat, chose after relaxing each itself. No value here is the potential's."]}, "run_times": {"this_calculation": ["r²SCAN relaxation, 6 runs (32 atoms): from 8 s (36 k-points, 2 steps) to 32 s (32 k-points, 21 steps) on 16 vCPUs (AMD EPYC), summing to 1.8 min.", "r²SCAN single point, 3 runs (32 atoms): from 14 s (96 k-points) to 17 s (120 k-points) on 16 vCPUs, summing to 48 s.", "The learned potential PET-OMat, screening of polarisation-switching paths (32 atoms, 6 paths): 1.7 min on 4 vCPUs (AMD EPYC).", "r²SCAN single point with band energies, 3 runs (32 atoms, 36 k-points): from 10 s (bands at 15 k-points) to 18 s (bands at 56 k-points) on 16 vCPUs (AMD EPYC), summing to 43 s.", "r²SCAN single point with band energies (32 atoms, 36 k-points, bands at 4 k-points): 18 s on 4 vCPUs (AMD EPYC).", "r²SCAN single point with Berry-phase polarisation, 10 runs (32 atoms, 48 k-points): 8 to 14 s each on 16 vCPUs, summing to 1.9 min.", "r²SCAN single point with Berry-phase polarisation, 12 runs (32 atoms): from 19 s (48 k-points) to 32 s (4×4×4 k-mesh) on 4 vCPUs (AMD EPYC), summing to 5.7 min.", "Together these used 1.9 vCPU-hours."]}}